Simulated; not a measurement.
{"formula": "Na2IrH2F8", "space_group": "C2/m", "property": "Bader charges", "method": {"name": "r²SCAN, with Bader's analysis of the density", "program": "our DFT code", "known_error": "In our tests on over 100 crystals, our DFT code's and VASP's mean charges of an element differed by 0.01 e in the median, and by about 0.3 e at most, in perchlorates, where our DFT code's match a calculation with all the electrons."}, "notes": ["Sites are numbered by element in the order of the structure's list, and are given only where an element's atoms differ by 0.05 e or more.", "A Bader charge is not an oxidation state: in a salt it's usually smaller, and in an alloy it also counts how the atoms share the space.", "Our own script averages the atoms' charges, and gives any maximum of the density on a bond between two like atoms of a non-metal or metalloid to those atoms.", "The values leave out spin–orbit coupling.", "The remaining notes are on the crystal's structure and ground state.", "With spin–orbit coupling a gap in r²SCAN is usually too narrow, so it needn't be nearer the real one than the gap without.", "The magnetic orders were compared without spin–orbit coupling, which is strong on Ir, and can change which is lowest.", "r²SCAN can choose the wrong magnetic order, or give one to a crystal that really has none."], "caution": "The crystal's structure or ground state is in some doubt; see the notes after the results.", "structure": {"cell": {"a": 7.352, "b": 8.032, "c": 5.506, "beta": 114.43}, "sites": [["Na", "4g", 0, 0.2643, 0], ["Ir", "2c", 0, 0, 0.5], ["H", "4i", 0.352, 0, 0.2764], ["F", "4i", 0.1438, 0, 0.263], ["F", "4i", 0.4675, 0, 0.2355], ["F", "8j", 0.1643, 0.1693, 0.7367]], "relaxed_in": "r²SCAN", "starting_structure": "a guess, made by putting other elements into another crystal's structure, and relaxing or resizing it with learned potentials"}, "values": {"mean_charges_e": {"Na": 0.92, "Ir": 2.17, "H": 0.76, "F": -0.69}, "charges_of_unlike_sites_e": {"F1": -0.69, "F2": -0.78, "F3": -0.65}, "mean_basin_volumes_Å3": {"Na": 8.1, "Ir": 12.3, "H": 0.9, "F": 14.7}}, "ground_state": {"method": "r²SCAN", "program": "our DFT code", "energy_above_hull_meV_per_atom": 0, "magnetic_order": "ferromagnetic", "kind_of_order_is_decided_in_this_method": false}, "notes_on_the_results": {"notes": ["The remaining notes are on the crystal's structure and ground state.", "The magnetic order is undecided, since the lowest states are too close to rank with confidence.", "The gap depends on the order: in r²SCAN and on the same k-points, another state, with opposed spins and no net moment, has a gap that is 0.06 eV wider.", "Without a U, the gap in r²SCAN of a compound with moments on an open d shell can be several times too narrow."]}, "run_times": {"this_property": ["Our DFT code, r²SCAN single point with Bader charges (13 atoms, 294 k-points, spin-polarised): 27 s on 16 vCPUs (Intel Xeon)."]}}